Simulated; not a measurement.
{"material": "I-42d AgInS₂(110) on R-3m MgAl₂Se₄(0001)", "family": "junctions of semiconductors and insulators", "design": {"substrate": "MgAl2Se4", "film": "AgInS2", "fit": 1}, "method": "One abrupt interface between two stoichiometric slabs in vacuum, at 0 K, with the film strained to the substrate. Indices are on the axes of each space group's standard setting. Each crystal was relaxed beforehand in r²SCAN+rVV10 in VASP. The learned potential PET-MAD ranked its faces and endings, and with D3 chose the arrangement, and but for magnetic metals and some other magnets set the film's thinning and inner displacements and each slab's far face, which DFT holds as they are. r²SCAN+rVV10 in our DFT code (PAW, 480 eV, dipole correction) relaxed up to 6 Å on each side of the interface, and the same atoms of each slab alone, for up to three pairs of endings. The values are those of the pair with the highest work of separation less the cost of its two cuts, which is the potential's less what the bare slabs gain in DFT. Band edges are those of the unstrained bulk crystals in HSE06, plus any spin–orbit shift from r²SCAN in VASP, lined up by the atoms' potentials in each slab's middle, and followed to the interface along any field there.", "check_against_measurements": {"summary": "The valence offsets were compared with published measurements on 103 pairs, whatever face was measured, and the conduction offsets on 40, many of them derived from measured gaps. They were 0.91 and 0.93 eV off (root mean square). Half of the valence offsets were within 0.38 eV, but 19 missed by over 1 eV, and the worst by 3.9 eV. Sorted afterwards, those with a face that is said to be made neutral by a partly filled plane, or with a warning of a field, did no better than predicting no change, and those with a gap of over 6 eV were about 1.2 eV off. The work and the dipole are unchecked. About a fifth of the library was added after this comparison: most of its magnets, ordered alloys and semimetals, every crystal of over 24 atoms, and those with Pr, Nd or a noble gas.", "properties": {"valence offset": {"bar": "missed, with a mean error in a change of 0.92 eV, against a bar of 0.35 and 1.76 for predicting no change", "least_change_taken_as_resolved": "0.95 eV"}, "conduction offset": {"bar": "missed, with a mean error in a change of 0.70 eV, against a bar of 0.35 and 1.42 for predicting no change", "least_change_taken_as_resolved": "0.95 eV"}}}, "known_limit": "Our DFT code often warns that a k-mesh, which is shifted off Γ, lacks the crystal's symmetry. For 107 bulk crystals with that warning, the HSE06 gaps were within 0.1 eV of VASP's. Its effect on the slabs is untested.", "warnings": ["Nothing tests how far the two crystals would react in time, or whether this interface could be grown. Other faces, endings or oxygen contents can give very different values."], "substrate": {"formula": "MgAl2Se4", "space_group": "R-3m", "lattice_lengths_A": [3.874, 3.874, 38.571], "face": "(0001)", "cells_in_the_ending": 1, "outer_planes_before_relaxing": "Se, Al at 1.1 Å", "on_the_relaxed_bare_face": "each element's outermost atom lies at a depth of 0.0 Å for Se, 1.1 Å for Al and 4.8 Å for Mg", "hse06_gap_eV": 1.96, "r2scan_rvv10_gap_without_spin_orbit_coupling_eV": 1.75, "spin_orbit_coupling_included": true, "bare_ionisation_energy_eV": 5.38, "bare_electron_affinity_eV": 3.42}, "film": {"formula": "AgInS2", "space_group": "I-42d", "lattice_lengths_A": [5.877, 5.877, 11.228], "face": "(110)", "cells_in_the_ending": 1, "outer_planes_before_relaxing": "AgInS₂, AgInS₂ at 2.1 Å", "on_the_relaxed_bare_face": "each element's outermost atom lies at a depth of 0.0 Å for S, 1.0 Å for In and 1.0 Å for Ag", "note": "The lattice lengths are the unstrained crystal's, and the bare levels the strained film's.", "hse06_gap_eV": 1.45, "r2scan_rvv10_gap_without_spin_orbit_coupling_eV": 0.78, "spin_orbit_coupling_included": true, "bare_ionisation_energy_eV": 6.33, "bare_electron_affinity_eV": 4.88}, "fit": "2 cells of AgInS₂(110) on 7 of MgAl₂Se₄(0001), with [1-1-1] along [10-10], in 91.0 Å² and 186 atoms; the film is strained by +2.2% and −4.6% in the plane and +1.9% along its normal", "values": {"valence_offset_eV": -0.83, "conduction_offset_eV": -1.33, "work_of_separation_J_per_m2": 0.18, "shortest_distance_across_A": 3.5, "interface_dipole_eV": 0.12, "alignment": "staggered (type II), with the lower conduction edge in AgInS₂ and the higher valence edge in MgAl₂Se₄"}, "standard_errors": {}, "definitions": {"valence_offset_eV": "The film's valence edge less the substrate's.", "conduction_offset_eV": "The film's conduction edge less the substrate's.", "work_of_separation_J_per_m2": "The energy to part the interface into two relaxed slabs, with the film still strained.", "shortest_distance_across_A": "The shortest distance between an atom of the substrate and one of the film.", "interface_dipole_eV": "How far joining raises the film's levels against the substrate's, from where a common vacuum level puts them."}, "search": ["the learned potential PET-MAD, with D3's dispersion, relaxed 32 placings, and has a work of separation of 0.20 J/m² for this one", "MgAl₂Se₄ ends, before relaxing and in one cell of its face, in Se, Al at 1.1 Å", "AgInS₂ ends, before relaxing and in one cell of its face, in AgInS₂, AgInS₂ at 2.1 Å"], "other_endings": [], "bonding": "shortest distance across 3.50 Å (S–Se, the film's atom first); contacts within 1.17 times their covalent radii and 0.7 Å of both atoms' shortest: none", "structure": {"cell_A": [[0.0, 6.71, 0.0], [-13.56, -3.355, 0.0], [0.0, 0.0, 60.48]], "symbols": "Se Al Se Mg Se Al Se Se Al Se Mg Se Al Se Se Al Se Mg Se Al Se Se Al Se Mg Se Al Se Se Al Se Mg Se Al Se Se Al Se Mg Se Al Se Se Al Se Mg Se Al Se Se Al Se Mg Se Al Se Se Al Se Mg Se Al Se Se Al Se Mg Se Al Se Se Al Se Mg Se Al Se Se Al Se Mg Se Al Se Se Al Se Mg Se Al Se Se Al Se Mg Se Al Se S Ag In S S Ag In S S Ag In S S Ag In S S Ag In S S Ag In S S Ag In S S Ag In S S Ag In S S Ag In S S Ag In S S Ag In S S Ag In S S Ag In S S Ag In S S Ag In S S Ag In S S Ag In S S Ag In S S Ag In S S Ag In S S Ag In S", "substrate_atoms": 98, "positions_from_the_learned_potential_A": [[-9.68, 1.1, 6.53], [-11.62, 2.22, 7.59], [-11.62, 2.24, 9.87], [-9.69, 1.12, 11.31], [-9.69, 3.36, 12.74], [-11.62, 0.0, 15.03], [-9.69, 1.12, 16.08], [-9.69, 3.36, 19.4], [-9.69, 1.12, 20.45], [-9.69, 1.12, 22.73], [-11.62, -0.0, 24.16], [-11.62, 2.24, 25.59], [-11.61, 2.24, 27.87], [-11.62, 0.01, 28.94], [-5.81, 1.1, 6.53], [-7.75, 2.22, 7.59], [-7.75, 2.24, 9.87], [-5.81, 1.12, 11.31], [-5.81, 3.36, 12.74], [-7.75, 0.0, 15.03], [-5.81, 1.12, 16.08], [-5.81, 3.36, 19.4], [-5.81, 1.12, 20.45], [-5.81, 1.12, 22.73], [-7.75, -0.0, 24.16], [-7.75, 2.23, 25.57], [-7.75, 2.22, 27.85], [-7.75, -0.01, 28.9], [-7.74, 4.46, 6.53], [-9.68, -1.13, 7.59], [-9.68, -1.12, 9.87], [-7.75, 4.47, 11.31], [-7.75, -0.0, 12.74], [-9.69, 3.36, 15.03], [-7.75, 4.47, 16.08], [-7.75, -0.0, 19.4], [-7.75, 4.47, 20.45], [-7.75, 4.47, 22.73], [-9.69, 3.36, 24.16], [-9.69, -1.12, 25.59], [-9.69, -1.13, 27.88], [-9.67, 3.33, 28.91], [-1.93, 1.1, 6.53], [-3.87, 2.22, 7.59], [-3.87, 2.24, 9.87], [-1.94, 1.12, 11.31], [-1.94, 3.36, 12.74], [-3.87, 0.0, 15.03], [-1.94, 1.12, 16.08], [-1.94, 3.36, 19.4], [-1.94, 1.12, 20.45], [-1.94, 1.12, 22.73], [-3.87, -0.0, 24.16], [-3.87, 2.23, 25.61], [-3.88, 2.23, 27.91], [-3.89, -0.02, 28.95], [-3.87, 4.46, 6.53], [-5.81, -1.13, 7.59], [-5.81, -1.12, 9.87], [-3.87, 4.47, 11.31], [-3.87, -0.0, 12.74], [-5.81, 3.36, 15.03], [-3.87, 4.47, 16.08], [-3.87, -0.0, 19.4], [-3.87, 4.47, 20.45], [-3.87, 4.47, 22.73], [-5.81, 3.36, 24.16], [-5.81, -1.12, 25.58], [-5.82, -1.14, 27.87], [-5.84, 3.35, 28.91], [-11.62, -2.25, 6.53], [-13.56, -1.13, 7.59], [-13.56, -1.12, 9.87], [-11.62, -2.24, 11.31], [-11.62, -0.0, 12.74], [-0.0, 0.0, 15.03], [-11.62, -2.24, 16.08], [-11.62, -0.0, 19.4], [-11.62, -2.24, 20.45], [-11.62, -2.24, 22.73], [0.0, 0.0, 24.16], [-13.56, -1.12, 25.6], [-0.0, 2.24, 27.88], [-13.54, 3.36, 28.93], [-13.56, 1.1, 6.53], [-1.93, 5.58, 7.59], [-1.94, 5.59, 9.87], [0.0, 4.47, 11.31], [-0.0, 6.71, 12.74], [-1.94, 3.36, 15.03], [-13.56, 1.12, 16.08], [-0.0, 6.71, 19.4], [0.0, 4.47, 20.45], [-13.56, 1.12, 22.73], [-1.94, 3.36, 24.16], [-1.94, 5.59, 25.61], [-1.93, 5.59, 27.9], [-1.93, 3.35, 28.95], [-4.13, 2.9, 53.95], [-5.19, 0.92, 52.91], [-8.8, -1.68, 52.98], [-7.64, 0.41, 53.44], [-7.46, 3.77, 51.36], [-4.83, 3.68, 51.67], [-8.34, 1.48, 51.34], [-4.02, -0.57, 51.25], [-7.45, 0.37, 49.31], [-8.47, -1.99, 49.18], [-4.99, 0.53, 49.27], [-4.21, 2.87, 49.26], [-4.17, -0.5, 47.18], [-8.42, 1.33, 47.18], [-4.98, 3.89, 47.12], [-7.45, 3.7, 47.09], [-4.05, 2.86, 45.08], [-5.04, 0.49, 44.99], [-8.37, -1.98, 45.05], [-7.56, 0.34, 44.98], [-7.56, 3.7, 42.95], [-5.03, 3.85, 42.94], [-8.37, 1.37, 42.89], [-4.06, -0.49, 42.86], [-7.44, 0.34, 40.84], [-8.42, -2.02, 40.76], [-4.98, 0.53, 40.81], [-4.17, 2.86, 40.75], [-4.17, -0.5, 38.72], [-8.42, 1.33, 38.71], [-4.98, 3.89, 38.65], [-7.45, 3.7, 38.63], [-4.06, 2.89, 36.57], [-5.06, 0.52, 36.55], [-8.35, -1.96, 36.6], [-7.58, 0.38, 36.52], [-7.46, 3.69, 34.55], [-4.86, 3.63, 34.22], [-8.45, 1.43, 34.44], [-4.13, -0.57, 34.44], [-7.53, 0.44, 32.39], [-1.97, 3.22, 32.93], [-5.2, 0.94, 32.84], [-4.15, 2.86, 31.92], [-10.91, -2.14, 53.95], [-11.97, 2.6, 52.91], [-2.02, 3.35, 52.98], [-0.86, 5.45, 53.44], [-0.68, 2.09, 51.36], [-11.61, -1.36, 51.67], [-1.56, -0.2, 51.34], [-10.8, 1.11, 51.25], [-0.67, 5.41, 49.31], [-1.69, 3.05, 49.18], [-11.77, 2.2, 49.27], [-10.99, -2.16, 49.26], [-10.95, 1.18, 47.18], [-1.64, -0.34, 47.18], [-11.76, -1.14, 47.12], [-0.67, 2.02, 47.09], [-10.83, -2.17, 45.08], [-11.81, 2.17, 44.99], [-1.59, 3.05, 45.05], [-0.78, 5.38, 44.98], [-0.78, 2.02, 42.95], [-11.81, -1.18, 42.94], [-1.59, -0.31, 42.89], [-10.84, 1.19, 42.86], [-0.66, 5.38, 40.84], [-1.65, 3.01, 40.76], [-11.76, 2.21, 40.81], [-10.95, -2.17, 40.75], [-10.95, 1.18, 38.72], [-1.64, -0.34, 38.71], [-11.76, -1.14, 38.65], [-0.67, 2.02, 38.63], [-10.82, -2.15, 36.59], [-11.86, 2.19, 36.55], [-1.59, 3.05, 36.6], [-0.81, 5.38, 36.52], [-0.65, 1.95, 34.6], [-11.61, -1.39, 34.26], [-1.68, -0.3, 34.43], [-10.91, 1.14, 34.43], [-0.76, 5.43, 32.37], [-8.84, -1.75, 32.89], [-12.0, 2.65, 32.84], [-11.05, -2.1, 31.92]], "relaxed_positions_A": [[-9.68, 1.1, 6.53], [-11.62, 2.22, 7.59], [-11.62, 2.24, 9.87], [-9.69, 1.12, 11.31], [-9.69, 3.36, 12.74], [-11.62, 0.0, 15.03], [-9.69, 1.12, 16.08], [-9.69, 3.36, 19.4], [-9.69, 1.12, 20.45], [-9.69, 1.12, 22.73], [-11.62, 0.0, 24.16], [-11.62, 2.24, 25.59], [-11.62, 2.24, 27.87], [-11.62, 0.02, 28.95], [-5.81, 1.1, 6.53], [-7.75, 2.22, 7.59], [-7.75, 2.24, 9.87], [-5.81, 1.12, 11.31], [-5.81, 3.36, 12.74], [-7.75, 0.0, 15.03], [-5.81, 1.12, 16.08], [-5.81, 3.36, 19.4], [-5.81, 1.12, 20.45], [-5.81, 1.12, 22.73], [-7.75, 0.0, 24.16], [-7.75, 2.23, 25.57], [-7.75, 2.23, 27.85], [-7.75, -0.01, 28.9], [-7.74, 4.46, 6.53], [-9.68, -1.13, 7.59], [-9.68, -1.12, 9.87], [-7.75, 4.47, 11.31], [-7.75, 0.0, 12.74], [-9.69, 3.36, 15.03], [-7.75, 4.47, 16.08], [-7.75, 0.0, 19.4], [-7.75, 4.47, 20.45], [-7.75, 4.47, 22.73], [-9.69, 3.36, 24.16], [-9.69, -1.12, 25.6], [-9.69, -1.13, 27.88], [-9.67, 3.34, 28.92], [-1.93, 1.1, 6.53], [-3.87, 2.22, 7.59], [-3.87, 2.24, 9.87], [-1.94, 1.12, 11.31], [-1.94, 3.36, 12.74], [-3.87, 0.0, 15.03], [-1.94, 1.12, 16.08], [-1.94, 3.36, 19.4], [-1.94, 1.12, 20.45], [-1.94, 1.12, 22.73], [-3.87, 0.0, 24.16], [-3.87, 2.23, 25.62], [-3.88, 2.24, 27.91], [-3.89, -0.02, 28.97], [-3.87, 4.46, 6.53], [-5.81, -1.13, 7.59], [-5.81, -1.12, 9.87], [-3.87, 4.47, 11.31], [-3.87, 0.0, 12.74], [-5.81, 3.36, 15.03], [-3.87, 4.47, 16.08], [-3.87, 0.0, 19.4], [-3.87, 4.47, 20.45], [-3.87, 4.47, 22.73], [-5.81, 3.36, 24.16], [-5.81, -1.12, 25.59], [-5.82, -1.13, 27.87], [-5.84, 3.35, 28.92], [-11.62, -2.25, 6.53], [-13.56, -1.13, 7.59], [-13.56, -1.12, 9.87], [-11.62, -2.24, 11.31], [-11.62, 0.0, 12.74], [0.0, 0.0, 15.03], [-11.62, -2.24, 16.08], [-11.62, 0.0, 19.4], [-11.62, -2.24, 20.45], [-11.62, -2.24, 22.73], [0.0, 0.0, 24.16], [-13.56, -1.12, 25.61], [0.0, 2.24, 27.89], [-13.55, 3.36, 28.94], [-13.56, 1.1, 6.53], [-1.93, 5.58, 7.59], [-1.94, 5.59, 9.87], [0.0, 4.47, 11.31], [0.0, 6.71, 12.74], [-1.94, 3.36, 15.03], [-13.56, 1.12, 16.08], [0.0, 6.71, 19.4], [0.0, 4.47, 20.45], [-13.56, 1.12, 22.73], [-1.94, 3.36, 24.16], [-1.94, 5.59, 25.62], [-1.93, 5.59, 27.91], [-1.93, 3.35, 28.96], [-4.13, 2.9, 53.97], [-5.19, 0.92, 52.93], [-8.8, -1.68, 53.0], [-7.64, 0.42, 53.46], [-7.46, 3.78, 51.38], [-4.83, 3.68, 51.69], [-8.34, 1.49, 51.36], [-4.02, -0.56, 51.27], [-7.45, 0.38, 49.33], [-8.47, -1.98, 49.2], [-4.99, 0.53, 49.29], [-4.21, 2.88, 49.28], [-4.17, -0.49, 47.2], [-8.42, 1.34, 47.2], [-4.98, 3.89, 47.14], [-7.45, 3.71, 47.11], [-4.05, 2.87, 45.1], [-5.03, 0.5, 45.01], [-8.37, -1.98, 45.07], [-7.56, 0.35, 45.0], [-7.56, 3.7, 42.97], [-5.03, 3.86, 42.96], [-8.37, 1.38, 42.91], [-4.06, -0.49, 42.88], [-7.44, 0.35, 40.86], [-8.42, -2.02, 40.78], [-4.98, 0.54, 40.83], [-4.17, 2.87, 40.77], [-4.17, -0.49, 38.74], [-8.42, 1.34, 38.73], [-4.98, 3.89, 38.67], [-7.45, 3.71, 38.65], [-4.06, 2.9, 36.59], [-5.06, 0.53, 36.57], [-8.35, -1.96, 36.61], [-7.59, 0.37, 36.54], [-7.46, 3.69, 34.55], [-4.84, 3.64, 34.23], [-8.44, 1.42, 34.45], [-4.14, -0.57, 34.45], [-7.53, 0.42, 32.41], [-1.96, 3.2, 32.91], [-5.19, 0.94, 32.83], [-4.16, 2.88, 31.95], [-10.91, -2.13, 53.97], [-11.97, 2.6, 52.93], [-2.02, 3.36, 53.0], [-0.86, 5.45, 53.46], [-0.68, 2.1, 51.38], [-11.61, -1.35, 51.69], [-1.56, -0.19, 51.36], [-10.8, 1.11, 51.27], [-0.67, 5.41, 49.33], [-1.69, 3.05, 49.2], [-11.77, 2.21, 49.29], [-10.99, -2.15, 49.28], [-10.95, 1.19, 47.2], [-1.64, -0.34, 47.2], [-11.76, -1.14, 47.14], [-0.67, 2.03, 47.11], [-10.83, -2.17, 45.1], [-11.81, 2.18, 45.01], [-1.59, 3.05, 45.07], [-0.78, 5.38, 45.0], [-0.78, 2.03, 42.97], [-11.81, -1.18, 42.96], [-1.59, -0.3, 42.91], [-10.84, 1.19, 42.88], [-0.66, 5.38, 40.86], [-1.64, 3.01, 40.78], [-11.76, 2.22, 40.83], [-10.95, -2.17, 40.77], [-10.95, 1.19, 38.74], [-1.64, -0.34, 38.73], [-11.76, -1.14, 38.67], [-0.67, 2.03, 38.65], [-10.83, -2.14, 36.6], [-11.85, 2.2, 36.57], [-1.59, 3.04, 36.61], [-0.82, 5.38, 36.54], [-0.65, 1.94, 34.6], [-11.59, -1.37, 34.27], [-1.68, -0.3, 34.44], [-10.91, 1.15, 34.44], [-0.76, 5.41, 32.39], [-8.84, -1.77, 32.88], [-12.0, 2.64, 32.84], [-11.06, -2.09, 31.94]], "largest_force_eV_per_A": 0.015}, "run_times": ["structure search with the learned potential PET-MAD and D3 (186 atoms): 174 s on 16 vCPUs (Intel Xeon).", "r²SCAN+rVV10 potentials and edges of a bulk crystal in our DFT code, 2 runs (7 to 8 atoms): 7 to 10 s each on 16 vCPUs (AMD EPYC).", "HSE06 band edges of a bulk crystal in our DFT code, 2 runs (7 to 8 atoms): 10 to 20 s each on 16 vCPUs (AMD EPYC).", "r²SCAN+rVV10 relaxation of a slab in our DFT code, 3 runs (88 to 186 atoms): 90 to 745 s each on 16 vCPUs (Intel Xeon).", "r²SCAN+rVV10 single point of a slab in our DFT code, 3 runs (88 to 186 atoms): 104 to 579 s each on 16 vCPUs (Intel Xeon)."]}